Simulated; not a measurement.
{"formula": "AuInCr4S8", "space_group": "F-43m", "property": "effective masses", "method": {"name": "r²SCAN without spin–orbit coupling or phonons, as the bare bands' conductivity masses, averaged over each edge's carriers at 300 K", "program": "The DFT code and BoltzTraP2 26.3.1", "known_error": "We have no test on magnets, whose masses depend strongly on the functional."}, "notes": ["The distance to the next band is the least at one k-point, among the states within 0.1 eV of the edge.", "A density-of-states mass is that of one band with both spins which would hold as many carriers.", "Spin–orbit coupling on its heavy atoms can change the masses markedly.", "Spin–orbit coupling splits a degenerate valence top, and in our tests on nine cubic crystals made the holes' density-of-states mass 1.8 times lighter.", "The moments are held in their order, which a real crystal may have lost at 300 K. Another order, even of nearly the same energy, can halve or double a heavy mass.", "The remaining notes are on the crystal's structure and ground state.", "r²SCAN can choose the wrong magnetic order, or give one to a crystal that really has none."], "caution": "Some of these results are doubtful; see the notes after them.", "values": {"electron_mass_mₑ": 0.17, "electron_density_of_states_mass_mₑ": 0.094, "effective_density_of_conduction_states_at_300_K_per_cm3": 7.2e+17, "conduction_bottom_at": "Γ", "distance_to_the_next_conduction_band_of_its_spin_eV": 1.06, "distance_to_the_conduction_bottom_of_the_other_spin_eV": 0.84, "hole_mass_mₑ": 2.4, "hole_density_of_states_mass_mₑ": 4.8, "effective_density_of_valence_states_at_300_K_per_cm3": 2.7e+20, "valence_top_at": "Γ", "distance_to_the_next_valence_band_of_its_spin_eV": 0.0, "distance_to_the_valence_top_of_the_other_spin_eV": 0.04}, "structure": {"cell": {"a": 10.216}, "sites": [["Au", "4a", 0, 0, 0], ["In", "4c", 0.25, 0.25, 0.25], ["Cr", "16e", 0.6288, 0.6288, 0.6288], ["S", "16e", 0.3891, 0.3891, 0.3891], ["S", "16e", 0.8614, 0.8614, 0.8614]], "relaxed_in": "r²SCAN", "starting_structure": "a guess, made by putting other elements into another crystal's structure, and relaxing or resizing it with learned potentials"}, "ground_state": {"method": "r²SCAN", "program": "dft", "energy_above_hull_meV_per_atom": 0, "magnetic_order": "ferromagnetic"}, "notes_on_the_results": {"notes": ["Three bands of one spin meet at the valence top.", "The gap of these bands, 0.38 eV, is well under HSE06's, 0.95, but HSE06 can overstate the gaps of such compounds, so either may be the nearer.", "The real crystal may be a metal, without these band edges.", "The remaining notes are on the crystal's structure and ground state.", "The gap depends on the magnetic order: on the k-points of the final runs in r²SCAN, an order with opposed spins at +5.5 meV per Cr has a gap about 0.8 eV wider than the given order's.", "Without a U, the gap in r²SCAN of a compound with moments on an open d shell can be several times too narrow."]}, "run_times": {"this_property": ["r²SCAN single point with band energies, 6 runs (14 atoms, 6×6×6 k-mesh, spin-polarised): from 16 s (bands at 16 k-points) to 57 s (bands at 320 k-points) on 16 vCPUs (AMD EPYC), summing to 3.7 min.", "BoltzTraP2, band interpolation and Boltzmann transport (14 atoms, 8 bands, 322 irreducible k-points): 9 s on 4 vCPUs (Intel Xeon).", "Together these used 60 vCPU-minutes."]}}